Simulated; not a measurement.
{"formula": "La3PtGa5O14", "space_group": "P321", "property": "lattice thermal conductivity", "of": {"temperature_K": 300}, "method": {"name": "harmonic phonons by finite displacements in r²SCAN", "program": "Our DFT code for the forces and phonopy 4.13 for the interpolation, with our own scripts for the force constants and sums", "known_error": "In our tests of r²SCAN, 11 of 136 crystals with a measured structure had an imaginary mode, and in 7 crystals whose lowest mode was at 20i to 73i cm⁻¹, VASP's lay within 9 cm⁻¹ of it."}, "notes": ["Wavevectors q are in the reciprocal axes of the conventional cell.", "The values leave out spin–orbit coupling.", "The remaining notes are on the crystal's structure and ground state.", "In our tests on compounds of Rh, Ir, Pd, Pt or Au with oxygen or a halogen, the gap in r²SCAN was typically 30 to 50% narrower than HSE06's, which may itself be too wide.", "With spin–orbit coupling a gap in r²SCAN is usually too narrow, so it needn't be nearer the real one than the gap without."], "caution": "Some of these results are doubtful; see the notes after them.", "values": {"conductivity_W_per_m_K": null}, "structure": {"cell": {"a": 8.234, "c": 5.187}, "sites": [["La", "3e", 0.422, 0, 0], ["Pt", "1a", 0, 0, 0], ["Ga", "2d", "1/3", "2/3", 0.4696], ["Ga", "3f", 0.7567, 0, 0.5], ["O", "2d", "1/3", "2/3", 0.8179], ["O", "6g", 0.0833, 0.2217, 0.7605], ["O", "6g", 0.1472, 0.6893, 0.3044]], "relaxed_in": "r²SCAN", "starting_structure": "a guess, made by putting other elements into another crystal's structure, and relaxing or resizing it with learned potentials"}, "ground_state": {"method": "r²SCAN", "program": "our DFT code", "energy_above_hull_meV_per_atom": 0, "magnetic_order": "none"}, "notes_on_the_results": {"notes": ["No conductivity was calculated, since the Boltzmann equation needs every phonon to be real.", "There are imaginary modes at 2 of the 5 wavevectors that were calculated. The lowest calculated mode is 16i cm⁻¹ at q = (1/8, 1/8, 0). It has 54% of its kinetic energy on O, 19% on Ga and 18% on La. O moves furthest. So the crystal would probably distort at 0 K, unless zero-point motion prevents it. Heat can make such a structure stable, which harmonic phonons can't show."]}, "run_times": {"this_property": ["Our DFT code, r²SCAN single point, 2 runs (23 atoms): 22 s (72 k-points) and 49 s (80 k-points) on 4 vCPUs (AMD EPYC).", "Our DFT code, r²SCAN single point, 146 runs: from 15 s (23 atoms, 72 k-points) to 5.7 min (184 atoms, 10 k-points) on 16 vCPUs, summing to 2.6 h.", "Our DFT code, r²SCAN DFPT permittivity and Born charges with their ground state (23 atoms, 72 k-points, further k-points of its own for the field's response): 17 s on 16 vCPUs (AMD EPYC).", "phonopy, phonon spectrum and thermal properties from given force constants (23 atoms): 6 s on 4 vCPUs (AMD EPYC).", "phonopy, phonon density of states from given force constants (23 atoms): 3 s on 4 vCPUs (AMD EPYC).", "Together these used 42 vCPU-hours."]}}